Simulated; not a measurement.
{"material": "Im-3m Ta(110) on Fd-3m Co₃O₄(110)", "family": "metals on semiconductors and insulators", "design": {"substrate": "Co3O4", "film": "Ta", "fit": 1}, "method": "One abrupt interface between two stoichiometric slabs in vacuum, at 0 K, with the film strained to the substrate. Indices are on the axes of each space group's standard setting. Each crystal was relaxed beforehand in r²SCAN+rVV10 in VASP. The learned potential PET-MAD ranked its faces and endings, and with D3 chose the arrangement, and but for magnetic metals and some other magnets set the film's thinning and inner displacements and each slab's far face, which DFT holds as they are. r²SCAN+rVV10 in our DFT code (PAW, 480 eV, dipole correction) relaxed up to 6 Å on each side of the interface, and the same atoms of each slab alone, for up to three pairs of endings. The values are those of the pair with the highest work of separation less the cost of its two cuts, which is the potential's less what the bare slabs gain in DFT. Band edges are those of the unstrained bulk crystals in HSE06, plus any spin–orbit shift from r²SCAN in VASP, lined up by the atoms' potentials in each slab's middle, and followed to the interface along any field there.", "check_against_measurements": {"summary": "The barriers were compared with published measurements on 249 pairs, whatever face was measured and with a pair's two barriers related by its measured gap, and were 0.45 eV off for electrons and 0.53 for holes (root mean square), with the largest misses on wide gaps. Their differences between two substrates under one metal beat predicting none, though for electrons only narrowly without the gaps of over 5 eV, but those between two metals on one substrate didn't: they were 0.44 eV off against 0.38, though 70% of those measured at 0.2 eV or more had the right sign. The works were compared with those of 62 pairs, mostly from liquid drops on ceramics or glass and then raised by 28% (the median by which the solid metals' calculated surface energies exceed their liquids' measured surface tensions), and were 0.76 J/m² too high on average, most of all on nitrides, SiC and diamond, and their differences were worse than predicting none (1.04 against 0.54 J/m²). The dipole is unchecked. Where two metals' barriers were calculated to differ by 0.65 eV or more, the measured difference was typically a third of that, so a ranking of metals is the calculation's, and may not hold in real contacts. The 25 electron barriers that were calculated at 0.6 eV or less, with 1.5 eV or more for holes, were 0.5 eV too low on average. About a fifth of the library was added after this comparison: most of its magnets, ordered alloys and semimetals, every crystal of over 24 atoms, and those with Pr, Nd or a noble gas. Eleven electron barriers with those metals, seven of them Cr's, were then 0.77 eV off, or 0.43 without Cr on BN, which was 2.2 eV too low. Three more were stopped unfinished.", "properties": {"electron barrier": {"bar": "missed, with an error in a change of substrate of 0.63 eV, against a bar of 0.40 and 1.31 for predicting no change", "least_change_taken_as_resolved": "0.65 eV"}, "hole barrier": {"bar": "missed, with an error in a change of substrate of 0.80 eV, against a bar of 0.40 and 1.71 for predicting no change", "least_change_taken_as_resolved": "0.8 eV"}}, "failed": {"a barrier's change between two metals on one substrate": "an error of 0.44 eV, against a bar of 0.40 and 0.38 for predicting no change", "work of separation": "an error in a change of 1.04 J/m², against a bar of 0.45 and 0.54 for predicting no change"}}, "known_limit": "Against measurements of liquid metals on crystals with a gap, this method's works of separation did worse than predicting no change. They are those of ideal, clean faces, and can be many times the measured ones, above all on diamond, SiC and nitrides. Our DFT code often warns that a k-mesh, which is shifted off Γ, lacks the crystal's symmetry. For 107 bulk crystals with that warning, the HSE06 gaps were within 0.1 eV of VASP's. Its effect on the slabs is untested.", "warnings": ["HSE06 can miss a magnet's gap by over 1 eV. It makes those of iron(III)'s and chromium(III)'s oxides too wide, and those of manganese(II)'s compounds too narrow.", "Nothing tests how far the two crystals would react in time, or whether this interface could be grown. Other faces, endings or oxygen contents can give very different values."], "caution": "Some of these results are doubtful; see the notes after them.", "substrate": {"formula": "Co3O4", "space_group": "Fd-3m", "lattice_lengths_A": [8.024, 8.024, 8.024], "face": "(110)", "cells_in_the_ending": 1, "outer_planes_before_relaxing": "CoO₂, Co₄O₄ at 1.6 Å, Co₂O₄ at 3.0 Å (the cut goes through a plane of Co₂O₄, and leaves it partly filled, with CoO₂)", "on_the_relaxed_bare_face": "each element's outermost atom lies at a depth of 0.0 Å for O and 0.2 Å for Co", "space_group_note": "The group is that without the spins. The cell was relaxed in a magnetic order of lower symmetry.", "hse06_gap_eV": 3.2, "r2scan_rvv10_gap_without_spin_orbit_coupling_eV": 1.04, "spin_orbit_coupling_included": false, "bare_ionisation_energy_eV": 7.04, "bare_electron_affinity_eV": 3.84}, "film": {"formula": "Ta", "space_group": "Im-3m", "lattice_lengths_A": [3.294, 3.294, 3.294], "face": "(110)", "cells_in_the_ending": 1, "outer_planes_before_relaxing": "Ta, Ta at 2.3 Å", "note": "The lattice lengths are the unstrained crystal's, and the bare levels the strained film's.", "bare_work_function_eV": 4.97}, "fit": "6 cells of Ta(110) on 1 of Co₃O₄(110), with [1-1-1] along [1-10], in 45.5 Å² and 142 atoms; the film is strained by −0.6% and −0.6% in the plane and +0.7% along its normal", "values": {"electron_barrier_eV": 1.45, "hole_barrier_eV": 1.76, "work_of_separation_J_per_m2": 4.57, "shortest_distance_across_A": 2.06, "interface_dipole_eV": -0.31}, "standard_errors": {}, "definitions": {"electron_barrier_eV": "The substrate's conduction edge less the Fermi level.", "hole_barrier_eV": "The Fermi level less the substrate's valence edge.", "work_of_separation_J_per_m2": "The energy to part the interface into two relaxed slabs, with the film still strained.", "shortest_distance_across_A": "The shortest distance between an atom of the substrate and one of the film.", "interface_dipole_eV": "How far joining raises the film's levels against the substrate's, from where a common vacuum level puts them."}, "search": ["the learned potential PET-MAD, with D3's dispersion, relaxed 32 placings, and has a work of separation of 4.21 J/m² for this one", "Co₃O₄ ends, before relaxing and in one cell of its face, in CoO₂, Co₄O₄ at 1.6 Å, Co₂O₄ at 3.0 Å (the cut goes through a plane of Co₂O₄, and leaves it partly filled, with CoO₂)", "the potential has no spin, and was given Ni in place of Co", "in the search, magnetic Co₃O₄ kept its bulk's structure throughout"], "other_endings": [], "bonding": "shortest distance across 2.06 Å (Ta–O, the film's atom first); contacts within 1.17 times their covalent radii and 0.7 Å of both atoms' shortest: Ta–O 22.0 per nm² at 2.06–2.39 Å, Ta–Co 11.0 per nm² at 2.44–2.78 Å", "magnetism": ["bulk Co₃O₄ is antiferromagnetic, with 2.5 µB on Co, which came lowest from 2 collinear starts in VASP's r²SCAN before it was relaxed, by 16 meV for each magnetic atom; longer and non-collinear orders weren't tried, and the real crystal's may differ", "in our DFT code's spheres, which differ from VASP's, its magnetic atoms nearest the interface have 2.2 to 2.3 µB on Co, against 2.2 to 2.3 µB on Co at the bare face; inside the slab they have 2.3 µB on Co", "Co₃O₄'s cells are counted as magnetic ones, and its slab's moments needn't cancel", "with spins started as in the bulk, the joined cell has 3.3 µB, and its parts 4.0"], "moments_of_the_structures_atoms_bohr_magnetons": [0.51, 2.57, 0.15, 2.6, -2.31, -0.2, -0.2, 0.06, 0.22, 0.06, 0.22, -0.09, 0.08, 0.09, -0.01, 0.07, -0.05, 2.33, -2.32, 0.0, 0.0, -0.05, 0.05, -0.05, 0.05, -0.05, 0.05, 0.0, -0.0, 0.05, -0.05, 2.33, -2.33, 0.0, 0.0, -0.05, 0.05, -0.05, 0.05, -0.05, 0.05, 0.0, 0.0, 0.05, -0.05, 2.33, -2.33, 0.0, 0.0, -0.05, 0.05, -0.05, 0.05, -0.05, 0.05, -0.0, 0.0, 0.05, -0.05, 2.33, -2.33, -0.0, -0.0, -0.05, 0.05, -0.05, 0.05, -0.05, 0.05, -0.0, 0.0, 0.05, -0.05, 2.33, -2.33, 0.0, 0.0, -0.05, 0.05, -0.05, 0.05, -0.05, 0.05, -0.01, 0.01, 0.05, -0.04, 2.34, -2.28, -0.01, -0.0, -0.02, 0.05, -0.04, 0.05, -0.07, 0.06, -0.1, 0.96, 0.02, -0.05, 2.25, -2.27, -0.47, 0.82, -0.14, 0.06, -0.09, 0.09, -0.01, -1.71, 0.0, -0.0, -0.01, -0.0, -0.01, 0.0, 0.0, -0.0, 0.0, -0.03, 0.01, 0.0, 0.0, -0.01, -0.0, -0.01, -0.0, 0.0, -0.01, -0.03, 0.01, -0.01, -0.01, 0.0, 0.0, -0.01, -0.01, -0.0, -0.01, -0.0, -0.0], "structure": {"cell_A": [[5.674, 0.0, 0.0], [0.0, 8.024, 0.0], [0.0, 0.0, 48.0]], "symbols": "O Co O Co Co Co Co O O O O O O Co Co O O Co Co Co Co O O O O O O Co Co O O Co Co Co Co O O O O O O Co Co O O Co Co Co Co O O O O O O Co Co O O Co Co Co Co O O O O O O Co Co O O Co Co Co Co O O O O O O Co Co O O Co Co Co Co O O O O O O Co Co O O Co Co Co Co O O O O O Co O Ta Ta Ta Ta Ta Ta Ta Ta Ta Ta Ta Ta Ta Ta Ta Ta Ta Ta Ta Ta Ta Ta Ta Ta Ta Ta Ta Ta Ta Ta", "substrate_atoms": 112, "positions_from_the_learned_potential_A": [[0.0, 0.9, 7.3], [0.0, 7.02, 7.45], [0.0, 5.12, 7.59], [0.0, 2.01, 8.87], [2.84, 0.0, 8.87], [4.26, 5.01, 8.87], [1.42, 5.01, 8.87], [1.27, 6.92, 8.87], [1.56, 3.11, 8.87], [4.4, 6.92, 8.87], [4.11, 3.11, 8.87], [0.0, 5.12, 10.14], [2.84, 4.91, 10.14], [2.84, 3.01, 10.28], [0.0, 7.02, 10.28], [0.0, 0.9, 10.43], [2.84, 1.11, 10.43], [2.84, 6.02, 11.7], [0.0, 4.01, 11.7], [1.42, 1.0, 11.7], [4.26, 1.0, 11.7], [4.11, 2.91, 11.7], [4.4, 7.12, 11.7], [1.56, 2.91, 11.7], [1.27, 7.12, 11.7], [2.84, 1.11, 12.98], [0.0, 0.9, 12.98], [5.67, 7.02, 13.12], [2.84, 3.01, 13.12], [2.84, 4.91, 13.27], [0.0, 5.12, 13.27], [0.0, 2.01, 14.54], [2.84, 0.0, 14.54], [4.26, 5.01, 14.54], [1.42, 5.01, 14.54], [1.27, 6.92, 14.54], [1.56, 3.11, 14.54], [4.4, 6.92, 14.54], [4.11, 3.11, 14.54], [5.67, 5.12, 15.81], [2.84, 4.91, 15.81], [2.84, 3.01, 15.96], [5.67, 7.02, 15.96], [0.0, 0.9, 16.1], [2.84, 1.11, 16.1], [2.84, 6.02, 17.38], [5.67, 4.01, 17.38], [1.42, 1.0, 17.38], [4.26, 1.0, 17.38], [4.11, 2.91, 17.38], [4.4, 7.12, 17.38], [1.56, 2.91, 17.38], [1.27, 7.12, 17.38], [2.84, 1.11, 18.65], [5.67, 0.9, 18.65], [0.0, 7.02, 18.79], [2.84, 3.01, 18.79], [2.84, 4.91, 18.94], [5.67, 5.12, 18.94], [5.67, 2.01, 20.21], [2.84, 0.0, 20.21], [4.26, 5.01, 20.21], [1.42, 5.01, 20.21], [1.27, 6.92, 20.21], [1.56, 3.11, 20.21], [4.4, 6.92, 20.21], [4.11, 3.11, 20.21], [0.0, 5.12, 21.49], [2.84, 4.91, 21.49], [2.84, 3.01, 21.63], [0.0, 7.02, 21.63], [5.67, 0.9, 21.78], [2.84, 1.11, 21.78], [2.84, 6.02, 23.05], [0.0, 4.01, 23.05], [1.42, 1.0, 23.05], [4.26, 1.0, 23.05], [4.11, 2.91, 23.05], [4.4, 7.12, 23.05], [1.56, 2.91, 23.05], [1.27, 7.12, 23.05], [2.84, 1.11, 24.32], [0.0, 0.9, 24.32], [0.0, 7.02, 24.47], [2.84, 3.01, 24.47], [2.84, 4.91, 24.61], [0.0, 5.12, 24.61], [0.0, 2.01, 25.89], [2.84, 0.0, 25.89], [4.26, 5.01, 25.89], [1.42, 5.01, 25.89], [1.27, 6.92, 25.89], [1.56, 3.11, 25.89], [4.4, 6.92, 25.89], [4.11, 3.11, 25.89], [0.0, 5.12, 27.16], [2.84, 4.91, 27.16], [2.84, 3.01, 27.31], [0.0, 7.02, 27.31], [0.0, 0.9, 27.45], [2.84, 1.11, 27.45], [2.84, 6.02, 28.72], [0.0, 4.01, 28.72], [1.42, 1.0, 28.72], [4.26, 1.0, 28.72], [4.11, 2.91, 28.72], [4.4, 7.12, 28.72], [1.56, 2.91, 28.72], [1.27, 7.12, 28.72], [2.84, 1.11, 30.0], [2.84, 3.01, 30.14], [2.84, 4.91, 30.29], [4.67, 4.28, 40.7], [3.72, 5.62, 38.48], [4.66, 4.28, 36.1], [3.59, 5.63, 33.75], [4.51, 4.45, 31.48], [5.62, 6.96, 40.7], [4.67, 0.27, 38.48], [5.61, 6.96, 36.1], [4.78, 0.19, 33.77], [5.66, 7.07, 30.49], [0.89, 1.61, 40.7], [5.61, 2.95, 38.48], [0.88, 1.61, 36.1], [5.62, 2.93, 33.76], [1.06, 1.53, 31.4], [1.83, 4.28, 40.7], [0.89, 5.62, 38.48], [1.83, 4.28, 36.1], [0.75, 5.72, 33.78], [1.54, 4.33, 31.72], [2.78, 6.96, 40.7], [1.83, 0.27, 38.48], [2.77, 6.96, 36.1], [1.96, 0.27, 33.68], [2.8, 6.94, 31.2], [3.73, 1.61, 40.7], [2.78, 2.95, 38.48], [3.72, 1.61, 36.1], [2.79, 2.94, 33.81], [4.01, 1.55, 31.66]], "relaxed_positions_A": [[0.0, 0.9, 7.3], [0.0, 7.02, 7.45], [0.0, 5.12, 7.59], [0.0, 2.01, 8.87], [2.84, 0.0, 8.87], [4.26, 5.01, 8.87], [1.42, 5.01, 8.87], [1.27, 6.92, 8.87], [1.56, 3.11, 8.87], [4.4, 6.92, 8.87], [4.11, 3.11, 8.87], [0.0, 5.12, 10.14], [2.84, 4.91, 10.14], [2.84, 3.01, 10.28], [0.0, 7.02, 10.28], [0.0, 0.9, 10.43], [2.84, 1.11, 10.43], [2.84, 6.02, 11.7], [0.0, 4.01, 11.7], [1.42, 1.0, 11.7], [4.26, 1.0, 11.7], [4.11, 2.91, 11.7], [4.4, 7.12, 11.7], [1.56, 2.91, 11.7], [1.27, 7.12, 11.7], [2.84, 1.11, 12.98], [0.0, 0.9, 12.98], [5.67, 7.02, 13.12], [2.84, 3.01, 13.12], [2.84, 4.91, 13.27], [0.0, 5.12, 13.27], [0.0, 2.01, 14.54], [2.84, 0.0, 14.54], [4.26, 5.01, 14.54], [1.42, 5.01, 14.54], [1.27, 6.92, 14.54], [1.56, 3.11, 14.54], [4.4, 6.92, 14.54], [4.11, 3.11, 14.54], [5.67, 5.12, 15.81], [2.84, 4.91, 15.81], [2.84, 3.01, 15.96], [5.67, 7.02, 15.96], [0.0, 0.9, 16.1], [2.84, 1.11, 16.1], [2.84, 6.02, 17.38], [5.67, 4.01, 17.38], [1.42, 1.0, 17.38], [4.26, 1.0, 17.38], [4.11, 2.91, 17.38], [4.4, 7.12, 17.38], [1.56, 2.91, 17.38], [1.27, 7.12, 17.38], [2.84, 1.11, 18.65], [5.67, 0.9, 18.65], [0.0, 7.02, 18.79], [2.84, 3.01, 18.79], [2.84, 4.91, 18.94], [5.67, 5.12, 18.94], [5.67, 2.01, 20.21], [2.84, 0.0, 20.21], [4.26, 5.01, 20.21], [1.42, 5.01, 20.21], [1.27, 6.92, 20.21], [1.56, 3.11, 20.21], [4.4, 6.92, 20.21], [4.11, 3.11, 20.21], [0.0, 5.12, 21.49], [2.84, 4.91, 21.49], [2.84, 3.01, 21.63], [0.0, 7.02, 21.63], [5.67, 0.9, 21.78], [2.84, 1.11, 21.78], [2.84, 6.02, 23.05], [0.0, 4.01, 23.05], [1.42, 1.0, 23.05], [4.26, 1.0, 23.05], [4.11, 2.91, 23.05], [4.4, 7.12, 23.05], [1.56, 2.91, 23.05], [1.27, 7.12, 23.05], [2.84, 1.11, 24.32], [0.0, 0.9, 24.32], [0.0, 7.02, 24.47], [2.84, 3.01, 24.47], [2.84, 4.91, 24.61], [0.0, 5.12, 24.61], [0.0, 2.0, 25.9], [2.85, 0.02, 25.95], [4.26, 5.01, 25.88], [1.42, 5.01, 25.89], [1.29, 6.89, 25.85], [1.58, 3.1, 25.86], [4.4, 6.91, 25.9], [4.11, 3.12, 25.86], [0.0, 5.12, 27.2], [2.84, 4.89, 27.15], [2.85, 2.98, 27.26], [-0.01, 6.99, 27.41], [0.01, 0.83, 27.51], [2.9, 1.07, 27.53], [2.9, 6.33, 28.34], [0.02, 4.11, 28.9], [1.3, 1.01, 28.75], [4.4, 1.11, 28.9], [4.2, 2.96, 28.59], [4.31, 7.24, 29.28], [1.45, 2.87, 28.5], [1.28, 7.13, 29.2], [2.6, 1.01, 30.2], [2.76, 3.28, 29.85], [2.94, 5.31, 30.22], [4.62, 4.46, 40.67], [3.67, 5.79, 38.44], [4.62, 4.45, 36.07], [3.61, 5.84, 33.75], [4.45, 4.59, 31.46], [5.57, 7.13, 40.67], [4.62, 0.44, 38.44], [5.56, 7.13, 36.07], [4.7, 0.39, 33.66], [5.61, 7.17, 30.91], [0.84, 1.78, 40.67], [5.57, 3.12, 38.44], [0.83, 1.78, 36.07], [5.57, 3.13, 33.74], [0.98, 1.77, 31.36], [1.79, 4.46, 40.67], [0.84, 5.79, 38.44], [1.78, 4.45, 36.07], [0.75, 5.88, 33.7], [1.53, 4.49, 31.58], [2.73, 7.13, 40.67], [1.78, 0.44, 38.44], [2.73, 7.13, 36.07], [1.84, 0.44, 33.69], [2.73, 7.17, 31.07], [3.68, 1.78, 40.67], [2.73, 3.12, 38.44], [3.67, 1.78, 36.07], [2.72, 3.13, 33.8], [3.88, 1.88, 31.59]], "largest_force_eV_per_A": 0.613}, "notes_on_the_results": {"warnings": ["Alone, the slab of Co₃O₄ has states deep in its gap, as a face that isn't fully reconstructed does. Its bare levels, the dipole and the work may therefore be far from a real surface's, and so may the line-up where the crystals hardly bond.", "Relaxation hadn't settled in the joined cell (0.61 eV/Å)."]}, "run_times": ["structure search with the learned potential PET-MAD and D3 (142 atoms): 205 s on 16 vCPUs (AMD EPYC).", "r²SCAN+rVV10 potentials and edges of a bulk crystal in our DFT code (14 atoms): 15 s on 16 vCPUs (AMD EPYC).", "HSE06 band edges of a bulk crystal in our DFT code (14 atoms): 31 s on 16 vCPUs (AMD EPYC).", "r²SCAN+rVV10 relaxation of a slab in our DFT code, 5 runs (30 to 142 atoms): 49 to 4,492 s each on 16 vCPUs (AMD EPYC, Intel Xeon).", "r²SCAN+rVV10 relaxation of a slab in our DFT code (142 atoms): 12,143 s on 16 vCPUs (Intel Xeon).", "r²SCAN+rVV10 single point of a slab in our DFT code, 2 runs (112 to 142 atoms): 361 to 2,135 s each on 60 vCPUs (AMD EPYC, Intel Xeon).", "r²SCAN+rVV10 single point of a slab in our DFT code (30 atoms): 38 s on 16 vCPUs (Intel Xeon)."]}